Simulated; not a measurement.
{"film": "amorphous In–Ga–Zn oxide (In:Ga:Zn = 10:1:1)", "defect": "two H in an oxygen vacancy", "series": "Pairs of H in oxygen vacancies in amorphous In–Ga–Zn oxide (In:Ga:Zn = 10:1:1), from site to site", "method": "Plane-wave PAW DFT in our DFT code, at the one k-point (¼, ¼, ¼) and at the film's own fixed lattice. r²SCAN found the structures, with the middle of a smooth cutoff at 330 eV in the searches and then at 540 eV. HSE06, DD-PBE0 and HISS are single points at those structures, at 510 eV. DD-PBE0 has 1/ε∞ = 0.25 of exact exchange, by the film's calculated ε∞, and HISS is a double range-separated hybrid. An even number of electrons was relaxed without spin, and then tested for a lower magnetic state in r²SCAN, but in the hybrids only at saddles with a narrow gap. \"HSE06, relaxed\" is no single point, but has each structure converged again in HSE06. At each charge DFT relaxed starting structures about the site, and for a full shell that stayed there a learned potential proposed more. The lowest form at the site was taken, which needn't be the lowest in the cell. Where hops were searched, it then settled, step by step, into any lower minimum that it reaches with its electrons kept, either over less than 0.2 eV or, if that minimum is no hop away, by a way no higher than its lowest hop. Values are for the settled form unless they say otherwise. At charge 0 only forms with both H on metals were searched, and others may lie lower. At +2, which was searched less widely, the pair is H₂, or one H on metal with a hydroxyl near it. A hop moves an O or H by over 1.5 Å to another site, or changes what an H is bonded to. It keeps any trapped electrons at every minimum and saddle on its way, and in r²SCAN has a barrier back of at least 0.15 eV. Its barrier is r²SCAN's highest saddle over the start, with no zero-point energy or correction for images. Where it has several, those within 0.1 eV of that one were tested too, and some lower ones, as where its prefactor is large. Its rate adds the waiting time over any of them that lengthens the wait by a quarter or more in some method. An untested one may still be the slowest. A rate is along that one way, and counts no time in any minimum but the start. A hop's end may fall further. A single hop may be undone, so these aren't the activation energies of diffusion. Climbing-image nudged elastic bands (NEBs) ran towards the likeliest neighbouring minima. A saddle was sought at each hump, and any that converged was relaxed down both sides, until saddles, or NEBs with no hump, joined the two ends, or a few rounds had run. The lowest hops found are given, with each sort of end in turn. Rates are from harmonic transition-state theory with quantum modes and no thermal expansion, times Skodje and Truhlar's tunnelling factor for a parabolic barrier. A prefactor is one saddle's rate divided by exp(−barrier/kT), so it includes the zero-point energy, which the barrier leaves out. Every method's rate has r²SCAN's prefactor, in which any other mode within 15 cm⁻¹ of zero counts as 15. The modes are the whole cell's, at the lower cutoff. Structures and charges are r²SCAN's. In, Ga and Zn count as bonded to O within 2.65, 2.35 and 2.5 Å, and to H within 2.45, 2.2 and 2.25. A bond to O is broken or made if it passes that by 0.15 Å on both sides. Coordinates are in Å from the O, the vacant site, the H or the middle of two H.", "film's_making": "The film is modelled by 7 cubic, periodic and stoichiometric cells of 177 atoms, with no surface and no hydrogen of their own. A learned potential cooled each from a melt, at 30 K/ps from 1,900 to 700 K, at no pressure. Most compositions were cooled more slowly, but those like this one then tend to crystallise. 1 more of this film's cells was dropped for beginning to crystallise. r²SCAN relaxed the cells to zero pressure, though a cube keeps a shear stress of about 1 GPa, and aged them: it put a vacancy (neutral, and +2) or a proton at each O, or a hydride beside each metal atom, relaxed, undid that and relaxed again, and kept any form that was over 0.04 eV lower with no O–O or metal–metal bond. A wider search can still find lower ones. A sputtered or ALD film isn't made so, and its structure may differ.", "known_errors": "At 34 sites r²SCAN's search was repeated with twice the effort and another seed. Of their 50 lowest barriers, 37 stayed within 0.05 eV. The rest moved by a median of 24%, and three several-fold, mostly as the defect began in another form. At the full cutoff and with opposite finite differences, 12 hops' r²SCAN prefactors moved by 0.08 of a decade (root mean square; 20%), but the harmonic approximation itself wasn't tested. Converged again in cells eight times as large, in r²SCAN at the lower cutoff, 61 barriers moved by 0.10 eV (root mean square; 12% of their mean), and most where the defect rearranges the film widely. Nine more had saddles whose filled level lay over r²SCAN's conduction edge or within 0.3 eV of it, and at least four of those ionised. Even with their electrons kept at the defect, the nine fell by 25% on average (17% in HSE06 at those structures), and two by over 75%. At the same structures, 31 r²SCAN barriers differed in VASP by 0.05 eV (root mean square; 6%). Against the RPA at the same structures, 36 barriers of defects with H were on average 12% lower in r²SCAN, and 7 to 8% in HSE06 and DD-PBE0, while HISS's scattered by 12%. For 24 of bare vacancies, the root mean square difference was 5% in HSE06 and DD-PBE0, 10% in r²SCAN and 14% in HISS.", "lab_check": "We found no measured barrier or rate that is known to be this defect's, so these values are unchecked. Models of films' anneals and transistors' drift that were built on like calculations have missed their tests against measurements.", "cell": {"atoms": "In60 Ga6 Zn6 O105", "side_Å": 13.35, "film's_density_g/cm³": 6.57}, "site": "cell 5, site 176 (In2Ga), an O that was chosen at random, apart from its cell's others", "charges": [{"charge": "0", "start": {"vacant_O_site_in_the_perfect_film": {"its_metals_(and_how_many_O_each_has)": "Ga at 1.84 Å (4 O), In at 2.04 Å (5 O), In at 2.14 Å (6 O)", "Bader_charge_e": -1.32, "electron's_potential_energy_over_the_mean_at_O_eV": -0.19}, "hydrogen_is": "two H on metals", "hydrogen": [{"nearest_O_Å": 2.61, "its_metals": "In at 1.87 Å (4 O), In at 1.87 Å (5 O)", "other_H_Å": 2.528, "Bader_charge_e": -0.46}, {"nearest_O_Å": 2.524, "its_metals": "In at 1.84 Å (4 O), In at 2.31 Å (5 O)", "other_H_Å": 2.528, "Bader_charge_e": -0.44}]}, "search": "31 relaxations at neighbouring places, 16 NEBs and 23 saddles", "ionising": "It can give electrons to the conduction band, as it becomes one H on metal and a hydroxyl. In r²SCAN the lowest such way found has its top 1.36 eV over the start. That is only an upper bound, and has no rate, since the band lies well over its true edge at this k-point.", "hops": [{"hop": "H moves among the metals", "saddles_on_the_way": 1, "H_moves_Å": [3.12, 2.16], "film's_change": {"furthest_move": "O by 1.56 Å", "move_over_0.5_Å": "3 O and 2 In", "bonds_broken": "3 In–O", "bonds_made": "2 In–O"}, "saddle": {"its_unstable_mode_moves_most": "O", "hydrogen": [{"nearest_O_Å": 2.196, "its_metals": "In at 1.80 Å (4 O), In at 1.99 Å (5 O)", "other_H_Å": 2.464, "Bader_charge_e": -0.39}, {"nearest_O_Å": 2.759, "its_metals": "In at 1.73 Å (4 O)", "other_H_Å": 2.464, "Bader_charge_e": -0.35}], "moving_O's_metals": "In at 1.99 Å (5 O), In at 2.01 Å (5 O)", "atoms_within_3.5_Å_of_the_moving_O_xyz": "O 0.00 0.00 0.00; In 0.80 -1.33 1.25; In 1.19 1.61 0.19; H -1.85 1.70 0.51; O -0.47 2.74 -0.84; O -0.77 -0.53 2.82; In -2.23 0.58 1.87; O 2.14 0.88 2.02; O 2.38 -2.00 -0.29; O -0.16 -3.14 0.73; O -1.85 0.46 -2.61; O 1.36 0.05 -3.06; O 2.80 1.48 -1.12; Ga -0.97 2.12 -2.50; In 2.89 -0.55 -1.80", "imaginary_wavenumber_cm⁻¹": 133}, "end": {"hydrogen_is": "two H on metals", "hydrogen": [{"nearest_O_Å": 2.408, "its_metals": "In at 1.94 Å (4 O), In at 1.98 Å (5 O)", "other_H_Å": 3.355, "Bader_charge_e": -0.47}, {"nearest_O_Å": 2.58, "its_metals": "In at 1.76 Å (4 O), In at 2.23 Å (5 O)", "other_H_Å": 3.355, "Bader_charge_e": -0.4}]}, "end_over_the_start_eV": {"r²SCAN": 0.38, "HSE06": 0.36, "DD-PBE0": 0.36, "HISS": 0.35, "HSE06, relaxed": 0.39}, "barrier_eV": {"r²SCAN": 0.86, "HSE06": 0.84, "DD-PBE0": 0.84, "HISS": 0.91, "HSE06, relaxed": 0.88}, "barrier's_range_across_methods": {"eV": 0.07, "percent_of_their_mean": 9}, "zero-point_change_eV": 0.01, "rates": {"100 °C": {"prefactor_THz": 1.3, "log10_of_the_rate_per_second": {"r²SCAN": 0.5, "HSE06": 0.8, "DD-PBE0": 0.7, "HISS": -0.2, "HSE06, relaxed": 0.3}, "range_in_decades": 1.0, "H's_rate_over_D's": 1.0}, "250 °C": {"prefactor_THz": 1.5, "log10_of_the_rate_per_second": {"r²SCAN": 3.9, "HSE06": 4.1, "DD-PBE0": 4.1, "HISS": 3.4, "HSE06, relaxed": 3.7}, "range_in_decades": 0.7, "H's_rate_over_D's": 1.0}, "400 °C": {"prefactor_THz": 1.6, "log10_of_the_rate_per_second": {"r²SCAN": 5.7, "HSE06": 5.9, "DD-PBE0": 5.9, "HISS": 5.3, "HSE06, relaxed": 5.6}, "range_in_decades": 0.6, "H's_rate_over_D's": 1.0}}}, {"hop": "from two H on metals to H₂", "saddles_on_the_way": 1, "H_moves_Å": [2.71, 0.86], "film's_change": {"furthest_move": "O by 0.60 Å", "move_over_0.5_Å": "2 O", "bonds_broken": "1 In–O"}, "saddle": {"its_unstable_mode_moves_most": "H", "hydrogen": [{"nearest_O_Å": 2.825, "its_metals": "In at 1.78 Å (4 O)", "other_H_Å": 1.381, "Bader_charge_e": -0.16}, {"nearest_O_Å": 2.686, "its_metals": "In at 1.87 Å (5 O)", "other_H_Å": 1.381, "Bader_charge_e": -0.35}], "atoms_within_3.5_Å_of_the_moving_H_xyz": "H 0.00 0.00 0.00; H -0.38 -0.51 -1.23; In -0.83 -0.07 1.58; O 1.77 0.91 -2.00; O -2.68 -0.78 0.64; In 0.76 -0.91 -2.66; O 2.08 -1.81 -0.95; Ga 2.88 -0.15 -0.94; In -2.84 0.94 -0.58; O -2.11 1.86 1.27; O -0.30 -1.93 2.57; O 3.19 0.47 0.81; O -1.90 2.20 -1.87", "imaginary_wavenumber_cm⁻¹": 976}, "end": {"hydrogen_is": "H₂", "hydrogen": [{"nearest_O_Å": 2.244, "its_metals": "In at 2.42 Å (5 O)", "other_H_Å": 0.752, "Bader_charge_e": 0.0}, {"nearest_O_Å": 2.347, "other_H_Å": 0.752, "Bader_charge_e": -0.03}], "trapped_electrons": {"of_the_highest_filled_level": "In with 4 O has 28% (and gains 0.82 e), In with 5 O has 10% (and gains 0.25 e)", "closest_of_those_metals": "In–In at 3.01 Å, against 3.66 in the perfect film"}}, "end_over_the_start_eV": {"r²SCAN": -0.23, "HSE06": -0.16, "DD-PBE0": -0.15, "HISS": 0.04, "HSE06, relaxed": -0.13}, "barrier_eV": {"r²SCAN": 1.02, "HSE06": 1.11, "DD-PBE0": 1.13, "HISS": 1.28, "HSE06, relaxed": 1.15}, "barrier's_range_across_methods": {"eV": 0.26, "percent_of_their_mean": 23}, "zero-point_change_eV": -0.07, "rates": {"100 °C": {"prefactor_THz": 35.0, "log10_of_the_rate_per_second": {"HSE06": -1.5, "DD-PBE0": -1.7, "HISS": -3.8, "HSE06, relaxed": -2.0}, "range_in_decades": 2.3, "H's_rate_over_D's": 2.8}, "250 °C": {"prefactor_THz": 17.0, "log10_of_the_rate_per_second": {"HSE06": 2.5, "DD-PBE0": 2.4, "HISS": 0.9, "HSE06, relaxed": 2.1}, "range_in_decades": 1.6, "H's_rate_over_D's": 2.0}, "400 °C": {"prefactor_THz": 12.0, "log10_of_the_rate_per_second": {"HSE06": 4.8, "DD-PBE0": 4.7, "HISS": 3.5, "HSE06, relaxed": 4.5}, "range_in_decades": 1.3, "H's_rate_over_D's": 1.7}}, "notes": ["At the saddle, in r²SCAN, the highest filled level lies over the conduction edge or within 0.3 eV of it, so in a larger cell the band may take its electrons.", "At the end, in r²SCAN, the highest filled level lies over the conduction edge or within 0.3 eV of it, so in a larger cell the band may take its electrons."]}, {"hop": "from two H on metals to one H on metal and a hydroxyl", "saddles_on_the_way": 1, "H_moves_Å": [0.18, 2.93], "film's_change": {"furthest_move": "In by 1.48 Å", "move_over_0.5_Å": "3 In and 1 O", "bonds_broken": "5 In–O", "bonds_made": "1 In–O"}, "saddle": {"its_unstable_mode_moves_most": "H", "hydrogen": [{"nearest_O_Å": 2.429, "its_metals": "In at 1.84 Å (5 O), In at 1.93 Å (3 O)", "other_H_Å": 2.753, "Bader_charge_e": -0.45}, {"nearest_O_Å": 1.445, "next_O_Å": 2.67, "between_those_O_Å": 3.19, "nearest_O's_metals": "In at 2.10 Å (5 O), In at 2.26 Å (5 O), In at 2.29 Å (5 O)", "its_metals": "In at 1.80 Å (3 O), In at 2.07 Å (5 O), In at 2.41 Å (5 O)", "other_H_Å": 2.753, "Bader_charge_e": -0.08}], "atoms_within_3.5_Å_of_the_moving_H_xyz": "H 0.00 0.00 0.00; O -0.99 0.94 0.47; In 0.54 -1.60 0.64; In -1.53 -0.34 -1.35; In 0.61 2.29 0.45; O -1.61 -2.12 -0.20; H 2.41 -1.11 0.75; O -0.34 -1.00 2.56; O -0.62 0.91 -2.66; O 1.82 1.47 2.12; In -1.91 0.57 2.50; O 1.86 2.45 -1.18", "imaginary_wavenumber_cm⁻¹": 1159}, "end": {"hydrogen_is": "one H on metal and a hydroxyl", "hydrogen": [{"nearest_O_Å": 2.577, "its_metals": "In at 1.84 Å (5 O), In at 1.93 Å (2 O)", "other_H_Å": 2.764, "Bader_charge_e": -0.45}, {"nearest_O_Å": 1.031, "next_O_Å": 1.49, "between_those_O_Å": 2.51, "nearest_O's_metals": "In at 2.07 Å (5 O), In at 2.11 Å (5 O)", "other_H_Å": 2.764, "Bader_charge_e": 0.64}], "trapped_electrons": {"of_the_highest_filled_level": "In with 2 O has 34% (and gains 1.08 e)"}}, "end_over_the_start_eV": {"r²SCAN": -0.25, "HSE06": -0.31, "DD-PBE0": -0.29, "HISS": -0.04, "HSE06, relaxed": -0.3}, "barrier_eV": {"r²SCAN": 1.81, "HSE06": 1.83, "DD-PBE0": 1.85, "HISS": 2.03, "HSE06, relaxed": 1.84}, "barrier's_range_across_methods": {"eV": 0.22, "percent_of_their_mean": 12}, "zero-point_change_eV": -0.02, "rates": {"100 °C": {"prefactor_THz": 36.0, "log10_of_the_rate_per_second": {"HSE06": -11.2, "DD-PBE0": -11.5, "HISS": -13.8, "HSE06, relaxed": -11.4}, "range_in_decades": 2.6, "H's_rate_over_D's": 2.4}, "250 °C": {"prefactor_THz": 20.0, "log10_of_the_rate_per_second": {"HSE06": -4.4, "DD-PBE0": -4.6, "HISS": -6.2, "HSE06, relaxed": -4.5}, "range_in_decades": 1.9, "H's_rate_over_D's": 1.7}, "400 °C": {"prefactor_THz": 16.0, "log10_of_the_rate_per_second": {"HSE06": -0.5, "DD-PBE0": -0.7, "HISS": -2.0, "HSE06, relaxed": -0.6}, "range_in_decades": 1.5, "H's_rate_over_D's": 1.6}}, "notes": ["At the saddle, in r²SCAN, the highest filled level lies over the conduction edge or within 0.3 eV of it, so in a larger cell the band may take its electrons.", "At the end, in r²SCAN, the highest filled level lies over the conduction edge or within 0.3 eV of it, so in a larger cell the band may take its electrons."]}]}], "note_on_the_runs": "A run of rough relaxations has up to four, with the time of all and the steps of the longest.", "run_times": ["rough r²SCAN relaxations of a search, in our DFT code, 8 runs (178 atoms): 268 to 784 s each on 8 vCPUs (AMD EPYC, Intel Xeon).", "rough r²SCAN bands, with their saddles and descents, in our DFT code, 16 runs (178 atoms): 116 to 2,084 s each on 8 vCPUs (AMD EPYC, Intel Xeon).", "r²SCAN saddle search and single point, in our DFT code, 4 runs (178 atoms): 229 to 394 s each on 8 vCPUs (AMD EPYC).", "single points in HSE06, DD-PBE0, HISS, with the search for lower states, in our DFT code, 5 runs (178 atoms): 43 to 113 s each on one H200.", "HSE06 saddle search and single point, in our DFT code, 3 runs (178 atoms): 31 to 32 s each on one H200.", "r²SCAN relaxation and single point, in our DFT code, 3 runs (178 atoms): 197 to 212 s each on 8 vCPUs (AMD EPYC).", "single points in HSE06, DD-PBE0, HISS, with the search for lower states, in our DFT code (178 atoms): 42 s on one H100.", "HSE06 relaxation and single point, in our DFT code, 3 runs (178 atoms): 22 to 24 s each on one H200.", "the whole cell's rough r²SCAN force constants, by finite differences, in our DFT code, 3 runs (178 atoms): 192 to 269 s each on one H200.", "the whole cell's rough r²SCAN force constants, by finite differences, in our DFT code (178 atoms): 223 s on one H100."]}